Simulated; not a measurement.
{"formula": "Sr2TiO(AsO4)2", "space_group": "Cc", "property": "orbital make-up of the electronic states", "method": {"name": "r²SCAN, with Löwdin's projections of the states", "program": "our DFT code", "known_error": "In our tests on 61 crystals, our DFT code and VASP agreed within 0.05 eV on a centre and 1 point on a share nine times in ten, but another choice of orbitals often changes a share by 10 to 60% of itself, and typically moves a centre by 0.1 eV, or by 0.3 for an early metal's d and 0.7 for a metal's p."}, "notes": ["Our DFT code projects the states on free atoms' orbitals, made orthogonal by Löwdin's method, and our own script averages over energy, so counts and shares are approximate.", "A shell's centre is the mean energy of the middle 80% of its filled states, over all its element's atoms, and its marks are the means around their 10% and 90% points. Its count includes its share of the bonds, so a formally empty shell has one too.", "What a shell has below the lowest energy that is counted, as in the 2s bands of N, O and F, is left out, so its count can be short.", "Energies are from the valence-band top, and states are counted down to −12 eV, or −17 for As 4s. A shell may have gaps between its marks, so its centre is a mean and needn't be a level. Weight in a distant band can pull a mark far out, and the centre too.", "The shares of the highest filled and the lowest empty state are means over any states that are degenerate with them. Those within 0.3 eV can differ, since a flatter band nearby can outweigh that state.", "The rest of the states lies in shells that aren't named, such as most elements' outer s, or in no orbital, as between the atoms. Most metals' empty p shells aren't projected on, so their neighbours' counts and shares take in part of that weight.", "The empty d shell of Sr is projected on for the shares, and not for the counts.", "The d shell of Sr is wide enough to take in part of the neighbours' states, so its weight in the filled states can be too high.", "The remaining notes are on the crystal's structure and ground state.", "In a wide-gap oxide of Ti, V, Nb, Ta, Mo or W, the gap in r²SCAN is typically 0 to 15% below the measured edge of absorption, by our tests."], "values": {"filled_shells": {"Ti 3d": {"electrons_per_atom": 1.9, "centre_eV": -2.82, "lower_mark_eV": -5.4, "upper_mark_eV": -0.8}, "As 4s": {"electrons_per_atom": 0.5, "centre_eV": -8.02, "lower_mark_eV": -8.3, "upper_mark_eV": -7.2}, "As 4p": {"electrons_per_atom": 1.2, "centre_eV": -4.45, "lower_mark_eV": -5.3, "upper_mark_eV": -2.5}, "O 2p": {"electrons_per_atom": 5.0, "centre_eV": -2.1, "lower_mark_eV": -5.2, "upper_mark_eV": -0.4}}, "shares_within_0.3_eV_of_the_valence_band_top_percent": {"O 2p": 96, "Ti 3d": 1, "Sr 4d": 1, "the rest": 2}, "shares_within_0.3_eV_of_the_conduction_band_bottom_percent": {"Ti 3d": 84, "O 2p": 11, "As 4p": 1, "As 4s": 1, "the rest": 2}, "shares_of_the_highest_filled_state_percent": {"O 2p": 96, "Ti 3d": 2, "Sr 4d": 1, "the rest": 1}, "shares_of_the_lowest_empty_state_percent": {"Ti 3d": 80, "O 2p": 11, "As 4s": 5, "Sr 4d": 1, "the rest": 3}}, "structure": {"cell": {"a": 7.547, "b": 16.339, "c": 6.905, "beta": 120.26}, "sites": [["Sr", "4a", 0, 0.0478, 0], ["Sr", "4a", 0.0022, 0.3757, 0.5009], ["Ti", "4a", 0.2312, 0.2466, 0.232], ["As", "4a", 0.0016, 0.1611, 0.5021], ["As", "4a", 0.0012, 0.4241, 0.0013], ["O", "4a", 0.004, 0.211, 0.0076], ["O", "4a", 0.1171, 0.1016, 0.7302], ["O", "4a", 0.1387, 0.3621, 0.2304], ["O", "4a", 0.1701, 0.2253, 0.4808], ["O", "4a", 0.1723, 0.4813, 0.9796], ["O", "4a", 0.3305, 0.0198, 0.5262], ["O", "4a", 0.3347, 0.2732, 0.02], ["O", "4a", 0.3663, 0.1369, 0.2704], ["O", "4a", 0.3856, 0.3991, 0.7755]], "relaxed_in": "r²SCAN", "starting_structure": "a guess, made by putting other elements into another crystal's structure, and relaxing or resizing it with learned potentials"}, "ground_state": {"method": "r²SCAN", "program": "our DFT code", "energy_above_hull_meV_per_atom": 0, "magnetic_order": "none"}, "run_times": {"this_property": ["Our DFT code, r²SCAN single point with density of states, 2 runs (28 atoms, 5×5×5 k-mesh, 10×10×10 k-mesh for the density of states): 3.9 to 4.5 min each on 16 vCPUs (AMD EPYC).", "Of these, the runs added for the analysis of the shells (methods run: r²SCAN) used 71 vCPU-minutes.", "Of these, the runs added for the analysis of the band edges (methods run: r²SCAN) used 62 vCPU-minutes.", "A calculation may also rest on runs that weren't added for it."]}}